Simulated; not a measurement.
{"material": "Fm-3m PbS(110) on Ia-3 Lu₂O₃(110)", "family": "junctions of semiconductors and insulators", "design": {"substrate": "Lu2O3", "film": "PbS", "fit": 1}, "method": "One abrupt interface between two stoichiometric slabs in vacuum, at 0 K, with the film strained to the substrate. Indices are on the axes of each space group's standard setting. Each crystal was relaxed beforehand in r²SCAN+rVV10 in VASP. The learned potential PET-MAD ranked its faces and endings, and with D3 chose the arrangement, and but for magnetic metals and some other magnets set the film's thinning and inner displacements and each slab's far face, which DFT holds as they are. r²SCAN+rVV10 in our DFT code (PAW, 480 eV, dipole correction) relaxed up to 6 Å on each side of the interface, and the same atoms of each slab alone, for up to three pairs of endings. The values are those of the pair with the highest work of separation less the cost of its two cuts, which is the potential's less what the bare slabs gain in DFT. Band edges are those of the unstrained bulk crystals in HSE06, plus any spin–orbit shift, lined up by the atoms' potentials in each slab's middle, and followed to the interface along any field there. The spin–orbit shifts of PbS are HSE06's own, on that build. They're how far the whole zone's edges move, against the mean potential, when the coupling is turned on. The spin–orbit shifts of Lu₂O₃ are from r²SCAN in VASP.", "check_against_measurements": {"summary": "The valence offsets were compared with published measurements on 103 pairs, whatever face was measured, and the conduction offsets on 40, many of them derived from measured gaps. They were 0.91 and 0.93 eV off (root mean square). Half of the valence offsets were within 0.38 eV, but 19 missed by over 1 eV, and the worst by 3.9 eV. Sorted afterwards, those with a face that is said to be made neutral by a partly filled plane, or with a warning of a field, did no better than predicting no change, and those with a gap of over 6 eV were about 1.2 eV off. The work and the dipole are unchecked. About a fifth of the library was added after this comparison: most of its magnets, ordered alloys and semimetals, every crystal of over 24 atoms, and those with Pr, Nd or a noble gas.", "properties": {"valence offset": {"bar": "missed, with a mean error in a change of 0.92 eV, against a bar of 0.35 and 1.76 for predicting no change", "least_change_taken_as_resolved": "0.95 eV"}, "conduction offset": {"bar": "missed, with a mean error in a change of 0.70 eV, against a bar of 0.35 and 1.42 for predicting no change", "least_change_taken_as_resolved": "0.95 eV"}}}, "known_limit": "Where our DFT code holds a lanthanide's 4f shell in the core, it uses pslibrary's PAW files with an added f projector. That projector was set by agreement with VASP, so a repeat in VASP isn't wholly independent. Our DFT code often warns that a k-mesh, which is shifted off Γ, lacks the crystal's symmetry. For 107 bulk crystals with that warning, the HSE06 gaps were within 0.1 eV of VASP's. Its effect on the slabs is untested.", "warnings": ["The 4f electrons of Lu are held in the core, as for a trivalent atom, by pslibrary's PAW files with an added f projector that was set by agreement with VASP.", "Only those faces of Lu₂O₃ that have small cells were tried, so it may have one of lower energy.", "Nothing tests how far the two crystals would react in time, or whether this interface could be grown. Other faces, endings or oxygen contents can give very different values."], "caution": "Some of these results are doubtful; see the notes after them.", "substrate": {"formula": "Lu2O3", "space_group": "Ia-3", "lattice_lengths_A": null, "face": "(110)", "cells_in_the_ending": 1, "outer_planes_before_relaxing": "Lu₃O₃, LuO₃ at 0.4 Å, LuO₃ at 1.8 Å, Lu₃O₂ at 2.2 Å", "on_the_relaxed_bare_face": "each element's outermost atom lies at a depth of 0.0 Å for O and 0.1 Å for Lu", "hse06_gap_eV": 5.72, "r2scan_rvv10_gap_without_spin_orbit_coupling_eV": 4.64, "spin_orbit_coupling_included": true, "bare_ionisation_energy_eV": 6.01, "bare_electron_affinity_eV": 0.29}, "film": {"formula": "PbS", "space_group": "Fm-3m", "lattice_lengths_A": [5.944, 5.944, 5.944], "face": "(110)", "cells_in_the_ending": 1, "outer_planes_before_relaxing": "PbS, PbS at 2.1 Å", "on_the_relaxed_bare_face": "each element's outermost atom lies at a depth of 0.0 Å for Pb and 0.1 Å for S", "note": "The lattice lengths are the unstrained crystal's, and the bare levels the strained film's.", "hse06_gap_eV": 0.3, "r2scan_rvv10_gap_without_spin_orbit_coupling_eV": 0.59, "spin_orbit_coupling_included": true, "bare_ionisation_energy_eV": 4.55, "bare_electron_affinity_eV": 4.25}, "fit": null, "values": {"valence_offset_eV": 2.41, "conduction_offset_eV": -3.0, "work_of_separation_J_per_m2": 0.82, "shortest_distance_across_A": 2.27, "interface_dipole_eV": 0.96, "alignment": "straddling (type I), with the lower conduction edge in PbS and the higher valence edge in PbS"}, "standard_errors": {}, "definitions": {"valence_offset_eV": "The film's valence edge less the substrate's.", "conduction_offset_eV": "The film's conduction edge less the substrate's.", "work_of_separation_J_per_m2": "The energy to part the interface into two relaxed slabs, with the film still strained.", "shortest_distance_across_A": "The shortest distance between an atom of the substrate and one of the film.", "interface_dipole_eV": "How far joining raises the film's levels against the substrate's, from where a common vacuum level puts them."}, "search": ["the learned potential PET-MAD, with D3's dispersion, relaxed 32 placings of 2 pairs of endings, and has a work of separation of 0.84 J/m² for this one", "Lu₂O₃ ends, before relaxing and in one cell of its face, in Lu₃O₃, LuO₃ at 0.4 Å, LuO₃ at 1.8 Å, Lu₃O₂ at 2.2 Å", "PbS ends, before relaxing and in one cell of its face, in PbS, PbS at 2.1 Å"], "other_endings": ["in the same DFT with Lu₂O₃ ending in LuO₃, Lu₃O₂ at 0.4 Å, O at 0.6 Å, Lu₃O₃ at 2.0 Å, which ranks 0.07 J/m² behind: valence offset +2.47 eV, conduction offset −2.94 eV, dipole +0.81 eV and work of separation 0.75 J/m², with a bare ionisation energy of 6.21 eV for Lu₂O₃ and Pb–O nearest across (its joined cell's furthest atom, of Pb, moved 1.29 Å; less sure, for a rearranged joined cell)"], "bonding": "shortest distance across 2.27 Å (Pb–O, the film's atom first); contacts within 1.17 times their covalent radii and 0.7 Å of both atoms' shortest: Pb–O 2.7 per nm² at 2.27–2.37 Å, S–Lu 4.0 per nm² at 2.84–3.11 Å, Pb–Lu 4.0 per nm² at 3.23–3.66 Å", "structure": {"cell_A": [[5.912, 8.36, 0.0], [-11.824, 8.36, 0.0], [0.0, 0.0, 53.76]], "symbols": "O Lu O O Lu Lu O O Lu O Lu O O O Lu Lu O O O Lu O Lu O O Lu Lu O O Lu O Lu O O O Lu Lu O O O Lu O Lu O O Lu Lu O O Lu O Lu O O O Lu Lu O O O Lu O Lu O O Lu Lu O O Lu O Lu O O O Lu Lu O O O Lu O Lu O O Lu Lu O O Lu O Lu O O O Lu Lu O O O Lu O Lu O O Lu Lu O O Lu O Lu O O O Lu Lu O O O Lu O Lu O O Lu Lu O O Lu O Lu O O O Lu Lu O O O Lu O Lu O O Lu Lu O O Lu O Lu O O O Lu Lu O O O Lu O Lu O O Lu Lu O O Lu O Lu O O O Lu Lu O O O Lu O Lu O O Lu Lu O O Lu O Lu O O O Lu Lu O O O Lu Pb S Pb S Pb S Pb S Pb S Pb S Pb S Pb S Pb S Pb S Pb S Pb S Pb S Pb S Pb S Pb S Pb S Pb S Pb S Pb S Pb S Pb S Pb S Pb S Pb S Pb S Pb S Pb S Pb S Pb S Pb S Pb S Pb S Pb S Pb S Pb S Pb S Pb S Pb S Pb S Pb S Pb S Pb S Pb S Pb S Pb S Pb S Pb S Pb S Pb S Pb S Pb S Pb S Pb S Pb S Pb S Pb S Pb S Pb S Pb S Pb S Pb S Pb S Pb S Pb S Pb S", "substrate_atoms": 200, "positions_from_the_learned_potential_A": [[0.83, 4.13, 6.76], [-7.64, 8.57, 6.99], [-8.11, 10.65, 6.85], [-5.39, 14.08, 6.98], [1.49, 2.15, 7.17], [4.46, 6.32, 7.2], [2.37, 6.75, 7.0], [-3.62, 10.23, 7.35], [-1.2, 4.03, 7.34], [-9.64, 8.37, 7.39], [1.67, 5.17, 8.43], [5.08, 7.59, 8.72], [-6.75, 9.13, 8.77], [-7.91, 13.41, 8.74], [-7.57, 11.25, 8.85], [-1.66, 7.02, 8.76], [-5.45, 11.64, 9.01], [2.0, 3.0, 9.04], [-0.44, 5.22, 9.0], [-4.6, 9.59, 9.11], [-0.72, 8.26, 10.36], [4.23, 6.41, 10.49], [1.97, 6.21, 10.44], [-0.43, 2.23, 10.64], [-4.42, 12.55, 10.71], [-7.4, 8.36, 10.72], [-5.46, 14.49, 10.78], [-7.89, 10.52, 10.94], [-10.14, 10.32, 10.94], [-5.19, 8.43, 11.05], [-1.28, 7.18, 12.29], [-5.46, 11.49, 12.37], [-7.9, 13.77, 12.38], [-0.45, 5.08, 12.45], [1.67, 5.5, 12.53], [-4.24, 9.68, 12.53], [1.98, 3.36, 12.61], [0.83, 7.59, 12.69], [-10.99, 9.13, 12.7], [-7.59, 11.63, 12.77], [3.79, 8.36, 14.02], [-4.63, 12.68, 14.1], [-2.25, 6.5, 14.11], [-8.16, 10.13, 14.26], [4.43, 6.27, 14.34], [1.48, 2.09, 14.34], [-0.7, 2.41, 14.43], [2.25, 6.04, 14.58], [1.67, 8.22, 14.58], [-6.74, 12.55, 14.66], [-4.24, 9.27, 15.91], [2.12, 3.41, 15.99], [-0.83, 4.95, 16.0], [-10.85, 9.18, 16.07], [-1.67, 7.04, 16.15], [-7.59, 11.22, 16.15], [0.45, 7.46, 16.23], [4.94, 7.13, 16.31], [-6.36, 9.41, 16.32], [1.28, 5.36, 16.39], [-6.62, 12.45, 17.64], [1.28, 2.23, 17.72], [-3.93, 10.41, 17.73], [2.51, 6.41, 17.88], [-7.39, 8.36, 17.96], [-1.48, 4.18, 17.96], [-8.42, 10.31, 18.05], [-1.98, 6.31, 18.2], [-7.19, 14.49, 18.2], [0.7, 4.27, 18.28], [-7.2, 11.38, 19.56], [0.44, 7.31, 19.62], [-10.83, 9.55, 19.65], [-6.35, 9.26, 19.7], [-4.24, 9.67, 19.79], [1.68, 5.49, 19.82], [4.95, 7.55, 19.87], [-5.07, 11.8, 19.98], [-8.03, 13.35, 19.96], [-1.68, 7.47, 20.0], [0.87, 4.15, 21.38], [-7.54, 8.47, 21.4], [-8.16, 10.64, 21.34], [-5.24, 14.31, 21.62], [-10.33, 10.38, 21.69], [4.36, 6.37, 21.71], [2.18, 6.56, 21.75], [-3.7, 10.21, 21.89], [-1.25, 4.09, 21.86], [-9.67, 8.28, 22.06], [1.74, 4.91, 23.25], [5.17, 7.71, 23.4], [-6.69, 9.17, 23.24], [-7.92, 13.23, 23.05], [-7.59, 11.21, 23.35], [-1.74, 7.2, 23.33], [-5.33, 11.53, 23.71], [-9.75, 11.17, 23.57], [-0.4, 5.47, 23.7], [-4.67, 9.35, 23.6], [-2.13, 12.49, 6.76], [1.23, 8.57, 6.99], [0.76, 10.65, 6.85], [-2.43, 5.72, 6.98], [-1.47, 10.51, 7.17], [-4.41, 6.32, 7.2], [-6.49, 6.75, 7.0], [-0.66, 1.87, 7.35], [-4.16, 12.39, 7.34], [-0.77, 8.37, 7.39], [-7.2, 5.17, 8.43], [-3.79, 7.59, 8.72], [2.12, 9.13, 8.77], [-4.96, 5.05, 8.74], [1.3, 11.25, 8.85], [-4.62, 15.38, 8.76], [-2.5, 3.28, 9.01], [-0.96, 11.36, 9.04], [-3.39, 13.58, 9.0], [-1.64, 1.23, 9.11], [-9.59, 8.26, 10.36], [-4.64, 6.41, 10.49], [-6.9, 6.21, 10.44], [-3.39, 10.59, 10.64], [-1.47, 4.19, 10.71], [1.47, 8.36, 10.72], [-2.51, 6.13, 10.78], [0.98, 10.52, 10.94], [-1.27, 10.32, 10.94], [3.67, 8.43, 11.05], [-4.24, 15.54, 12.29], [-2.51, 3.13, 12.37], [-4.94, 5.41, 12.38], [-3.4, 13.44, 12.45], [-7.19, 5.5, 12.53], [-1.28, 1.32, 12.53], [-0.97, 11.72, 12.61], [-8.04, 7.59, 12.69], [-2.12, 9.13, 12.7], [-4.63, 3.27, 12.77], [-5.08, 8.36, 14.02], [-1.67, 4.32, 14.1], [-5.21, 14.86, 14.11], [0.7, 10.13, 14.26], [-4.43, 6.27, 14.34], [-1.48, 10.45, 14.34], [-3.66, 10.77, 14.43], [-6.62, 6.04, 14.58], [-7.19, 8.22, 14.58], [-3.79, 4.18, 14.66], [-1.28, 0.91, 15.91], [-0.83, 11.77, 15.99], [-3.79, 13.31, 16.0], [-1.98, 9.18, 16.07], [-4.63, 15.4, 16.15], [1.28, 11.22, 16.15], [-8.42, 7.46, 16.23], [-3.93, 7.13, 16.31], [2.51, 9.41, 16.32], [-7.59, 5.36, 16.39], [-3.66, 4.09, 17.64], [-1.67, 10.59, 17.72], [-0.97, 2.05, 17.73], [-6.36, 6.41, 17.88], [1.48, 8.36, 17.96], [-4.43, 12.54, 17.96], [0.45, 10.31, 18.05], [-4.94, 14.68, 18.2], [-4.24, 6.13, 18.2], [-2.25, 12.63, 18.28], [1.67, 11.35, 19.54], [-8.43, 7.31, 19.63], [-1.98, 9.6, 19.65], [2.53, 9.26, 19.7], [-1.27, 1.33, 19.79], [-7.2, 5.5, 19.77], [-3.92, 7.52, 19.84], [-2.1, 3.45, 19.98], [-5.1, 4.92, 19.9], [-4.64, 15.79, 20.04], [-2.14, 12.56, 21.31], [1.32, 8.49, 21.37], [0.68, 10.68, 21.35], [-2.16, 5.99, 21.54], [-1.5, 10.48, 21.65], [-4.42, 6.16, 21.63], [-6.58, 6.57, 21.66], [-0.73, 1.87, 21.87], [-4.26, 12.37, 21.92], [-0.8, 8.41, 21.99], [-7.12, 5.07, 23.13], [-3.75, 7.61, 22.98], [2.3, 9.18, 23.12], [-4.95, 4.86, 23.24], [1.2, 11.12, 23.39], [-4.68, 15.29, 23.4], [-2.53, 3.35, 23.45], [-1.01, 11.33, 23.59], [-3.31, 13.61, 23.6], [-1.69, 1.26, 23.62], [2.06, 7.27, 47.0], [1.17, 9.79, 46.92], [-2.82, 2.24, 45.07], [4.09, 7.8, 45.14], [2.11, 7.1, 42.76], [1.09, 9.99, 42.73], [-2.83, 2.26, 40.73], [4.07, 7.84, 40.73], [2.1, 7.14, 38.62], [1.12, 9.93, 38.62], [-2.83, 2.26, 36.51], [4.07, 7.84, 36.51], [2.1, 7.14, 34.39], [1.12, 9.93, 34.39], [-2.83, 2.26, 32.28], [4.07, 7.84, 32.28], [1.99, 7.14, 30.18], [1.09, 9.91, 30.18], [-2.88, 2.29, 28.15], [4.03, 7.81, 27.99], [2.12, 7.15, 26.08], [1.2, 10.16, 26.06], [-3.85, 11.45, 47.0], [-4.75, 13.97, 46.92], [-8.73, 6.42, 45.07], [-1.82, 11.98, 45.14], [-3.8, 11.28, 42.76], [-4.82, 14.17, 42.73], [-8.74, 6.44, 40.73], [-1.84, 12.02, 40.73], [-3.81, 11.32, 38.62], [-4.8, 14.11, 38.62], [-8.74, 6.44, 36.51], [-1.84, 12.02, 36.51], [-3.81, 11.32, 34.39], [-4.8, 14.11, 34.39], [-8.74, 6.44, 32.28], [-1.84, 12.02, 32.28], [-3.77, 11.29, 30.2], [-4.79, 14.09, 30.23], [-8.66, 6.42, 28.13], [-1.82, 12.04, 28.1], [-3.74, 12.08, 25.31], [-4.93, 14.29, 26.13], [0.09, 0.3, 47.0], [-0.8, 2.82, 46.92], [1.12, 3.64, 45.07], [-9.71, 9.19, 45.14], [-11.68, 8.5, 42.76], [-0.88, 3.02, 42.73], [1.12, 3.66, 40.73], [-9.72, 9.23, 40.73], [-11.69, 8.53, 38.62], [-0.86, 2.96, 38.62], [1.12, 3.66, 36.51], [-9.72, 9.23, 36.51], [-11.69, 8.53, 34.39], [-0.86, 2.96, 34.39], [1.12, 3.66, 32.28], [-9.72, 9.23, 32.28], [-11.69, 8.54, 30.35], [-0.85, 2.95, 30.28], [1.14, 3.78, 28.01], [-9.66, 9.24, 28.08], [-11.65, 8.5, 26.35], [-0.8, 2.69, 26.0], [-5.83, 4.48, 47.0], [-6.72, 7.0, 46.92], [-4.79, 7.82, 45.07], [-3.8, 5.01, 45.14], [-5.77, 4.31, 42.76], [-6.79, 7.2, 42.73], [-4.8, 7.84, 40.73], [-3.81, 5.05, 40.73], [-5.78, 4.35, 38.62], [-6.77, 7.14, 38.62], [-4.8, 7.84, 36.51], [-3.81, 5.05, 36.51], [-5.78, 4.35, 34.39], [-6.77, 7.14, 34.39], [-4.8, 7.84, 32.28], [-3.81, 5.05, 32.28], [-5.78, 4.36, 30.18], [-6.72, 7.17, 30.16], [-4.63, 7.87, 27.71], [-3.85, 5.03, 28.08], [-5.81, 4.34, 26.28], [-6.84, 7.13, 25.94], [-7.8, 10.06, 47.0], [-8.69, 12.58, 46.92], [-6.76, 13.39, 45.07], [-5.77, 10.58, 45.14], [-7.74, 9.89, 42.76], [3.06, 4.42, 42.73], [-6.77, 13.41, 40.73], [-5.78, 10.62, 40.73], [-7.75, 9.93, 38.62], [-8.74, 12.71, 38.62], [-6.77, 13.41, 36.51], [-5.78, 10.62, 36.51], [-7.75, 9.93, 34.39], [-8.74, 12.71, 34.39], [-6.77, 13.41, 32.28], [-5.78, 10.62, 32.28], [-7.64, 9.92, 30.18], [3.05, 4.34, 30.18], [-6.84, 13.3, 28.01], [-5.85, 10.54, 27.86], [-7.73, 9.65, 26.13], [2.97, 4.53, 26.08], [-1.88, 5.88, 47.0], [-2.78, 8.4, 46.92], [-0.85, 9.21, 45.07], [0.15, 6.4, 45.14], [-1.83, 5.71, 42.76], [-2.85, 8.6, 42.73], [-0.86, 9.23, 40.73], [0.13, 6.44, 40.73], [-1.84, 5.75, 38.62], [-2.83, 8.53, 38.62], [-0.86, 9.23, 36.51], [0.13, 6.44, 36.51], [-1.84, 5.75, 34.39], [-2.83, 8.53, 34.39], [-0.86, 9.23, 32.28], [0.13, 6.44, 32.28], [-1.89, 5.78, 30.2], [-2.82, 8.52, 30.14], [-0.97, 9.23, 27.73], [0.21, 6.52, 27.91], [-2.1, 4.74, 25.19], [-2.77, 8.64, 25.64]], "relaxed_positions_A": [[0.83, 4.13, 6.76], [-7.64, 8.57, 6.99], [-8.11, 10.65, 6.85], [-5.39, 14.08, 6.98], [1.49, 2.15, 7.17], [4.46, 6.32, 7.2], [2.37, 6.75, 7.0], [-3.62, 10.23, 7.35], [-1.2, 4.03, 7.34], [-9.64, 8.37, 7.39], [1.67, 5.17, 8.43], [5.08, 7.59, 8.72], [-6.75, 9.13, 8.77], [-7.91, 13.41, 8.74], [-7.57, 11.25, 8.85], [-1.66, 7.02, 8.76], [-5.45, 11.64, 9.01], [2.0, 3.0, 9.04], [-0.44, 5.22, 9.0], [-4.6, 9.59, 9.11], [-0.72, 8.26, 10.36], [4.23, 6.41, 10.49], [1.97, 6.21, 10.44], [-0.43, 2.23, 10.64], [-4.42, 12.55, 10.71], [-7.4, 8.36, 10.72], [-5.46, 14.49, 10.78], [-7.89, 10.52, 10.94], [-10.14, 10.32, 10.94], [-5.19, 8.43, 11.05], [-1.28, 7.18, 12.29], [-5.46, 11.49, 12.37], [-7.9, 13.77, 12.38], [-0.45, 5.08, 12.45], [1.67, 5.5, 12.53], [-4.24, 9.68, 12.53], [1.98, 3.36, 12.61], [0.83, 7.59, 12.69], [-10.99, 9.13, 12.7], [-7.59, 11.63, 12.77], [3.79, 8.36, 14.02], [-4.63, 12.68, 14.1], [-2.25, 6.5, 14.11], [-8.16, 10.13, 14.26], [4.43, 6.27, 14.34], [1.48, 2.09, 14.34], [-0.7, 2.41, 14.43], [2.25, 6.04, 14.58], [1.67, 8.22, 14.58], [-6.74, 12.55, 14.66], [-4.24, 9.27, 15.91], [2.12, 3.41, 15.99], [-0.83, 4.95, 16.0], [-10.85, 9.18, 16.07], [-1.67, 7.04, 16.15], [-7.59, 11.22, 16.15], [0.45, 7.46, 16.23], [4.94, 7.13, 16.31], [-6.36, 9.41, 16.32], [1.28, 5.36, 16.39], [-6.62, 12.45, 17.64], [1.28, 2.23, 17.72], [-3.93, 10.41, 17.73], [2.51, 6.41, 17.88], [-7.39, 8.36, 17.96], [-1.48, 4.18, 17.96], [-8.42, 10.31, 18.05], [-1.98, 6.31, 18.2], [-7.19, 14.49, 18.2], [0.7, 4.27, 18.28], [-7.19, 11.37, 19.53], [0.45, 7.31, 19.61], [-10.84, 9.56, 19.63], [-6.35, 9.26, 19.68], [-4.24, 9.67, 19.77], [1.69, 5.5, 19.79], [4.96, 7.55, 19.85], [-5.07, 11.79, 19.95], [-8.03, 13.34, 19.93], [-1.68, 7.47, 19.98], [0.88, 4.15, 21.34], [-7.56, 8.48, 21.35], [-8.17, 10.63, 21.29], [-5.23, 14.3, 21.57], [-10.32, 10.4, 21.63], [4.37, 6.36, 21.66], [2.2, 6.56, 21.7], [-3.68, 10.23, 21.83], [-1.24, 4.1, 21.81], [-9.69, 8.29, 22.01], [1.76, 4.92, 23.18], [5.17, 7.71, 23.29], [-6.67, 9.2, 23.15], [-7.93, 13.22, 22.98], [-7.58, 11.22, 23.27], [-1.75, 7.2, 23.27], [-5.3, 11.53, 23.62], [-9.72, 11.19, 23.49], [-0.42, 5.46, 23.63], [-4.66, 9.37, 23.52], [-2.13, 12.49, 6.76], [1.23, 8.57, 6.99], [0.76, 10.65, 6.85], [-2.43, 5.72, 6.98], [-1.47, 10.51, 7.17], [-4.41, 6.32, 7.2], [-6.49, 6.75, 7.0], [-0.66, 1.87, 7.35], [-4.16, 12.39, 7.34], [-0.77, 8.37, 7.39], [-7.2, 5.17, 8.43], [-3.79, 7.59, 8.72], [2.12, 9.13, 8.77], [-4.96, 5.05, 8.74], [1.3, 11.25, 8.85], [-4.62, 15.38, 8.76], [-2.5, 3.28, 9.01], [-0.96, 11.36, 9.04], [-3.39, 13.58, 9.0], [-1.64, 1.23, 9.11], [-9.59, 8.26, 10.36], [-4.64, 6.41, 10.49], [-6.9, 6.21, 10.44], [-3.39, 10.59, 10.64], [-1.47, 4.19, 10.71], [1.47, 8.36, 10.72], [-2.51, 6.13, 10.78], [0.98, 10.52, 10.94], [-1.27, 10.32, 10.94], [3.67, 8.43, 11.05], [-4.24, 15.54, 12.29], [-2.51, 3.13, 12.37], [-4.94, 5.41, 12.38], [-3.4, 13.44, 12.45], [-7.19, 5.5, 12.53], [-1.28, 1.32, 12.53], [-0.97, 11.72, 12.61], [-8.04, 7.59, 12.69], [-2.12, 9.13, 12.7], [-4.63, 3.27, 12.77], [-5.08, 8.36, 14.02], [-1.67, 4.32, 14.1], [-5.21, 14.86, 14.11], [0.7, 10.13, 14.26], [-4.43, 6.27, 14.34], [-1.48, 10.45, 14.34], [-3.66, 10.77, 14.43], [-6.62, 6.04, 14.58], [-7.19, 8.22, 14.58], [-3.79, 4.18, 14.66], [-1.28, 0.91, 15.91], [-0.83, 11.77, 15.99], [-3.79, 13.31, 16.0], [-1.98, 9.18, 16.07], [-4.63, 15.4, 16.15], [1.28, 11.22, 16.15], [-8.42, 7.46, 16.23], [-3.93, 7.13, 16.31], [2.51, 9.41, 16.32], [-7.59, 5.36, 16.39], [-3.66, 4.09, 17.64], [-1.67, 10.59, 17.72], [-0.97, 2.05, 17.73], [-6.36, 6.41, 17.88], [1.48, 8.36, 17.96], [-4.43, 12.54, 17.96], [0.45, 10.31, 18.05], [-4.94, 14.68, 18.2], [-4.24, 6.13, 18.2], [-2.25, 12.63, 18.28], [1.68, 11.35, 19.52], [-8.43, 7.32, 19.61], [-1.99, 9.59, 19.62], [2.53, 9.26, 19.67], [-1.27, 1.33, 19.77], [-7.18, 5.51, 19.74], [-3.91, 7.53, 19.82], [-2.1, 3.44, 19.95], [-5.09, 4.92, 19.88], [-4.64, 15.8, 20.02], [-2.12, 12.56, 21.26], [1.31, 8.48, 21.33], [0.67, 10.65, 21.29], [-2.18, 5.99, 21.51], [-1.49, 10.48, 21.6], [-4.42, 6.18, 21.58], [-6.58, 6.58, 21.61], [-0.71, 1.9, 21.82], [-4.23, 12.37, 21.86], [-0.81, 8.41, 21.94], [-7.11, 5.06, 23.05], [-3.75, 7.64, 22.92], [2.29, 9.19, 23.06], [-4.95, 4.86, 23.16], [1.2, 11.12, 23.32], [-4.68, 15.3, 23.33], [-2.53, 3.33, 23.36], [-0.98, 11.34, 23.5], [-3.3, 13.63, 23.52], [-1.7, 1.26, 23.54], [2.04, 7.3, 46.93], [1.15, 9.81, 46.86], [-2.83, 2.27, 45.0], [4.07, 7.82, 45.07], [2.1, 7.13, 42.7], [1.08, 10.02, 42.67], [-2.84, 2.29, 40.67], [4.05, 7.86, 40.67], [2.08, 7.16, 38.55], [1.1, 9.95, 38.55], [-2.84, 2.29, 36.44], [4.05, 7.86, 36.44], [2.08, 7.16, 34.33], [1.1, 9.95, 34.33], [-2.84, 2.29, 32.21], [4.05, 7.86, 32.21], [1.99, 7.16, 30.13], [1.08, 9.93, 30.13], [-2.88, 2.3, 28.09], [4.04, 7.84, 27.95], [2.12, 7.18, 26.04], [1.18, 10.15, 25.98], [-3.87, 11.48, 46.93], [-4.76, 13.99, 46.86], [-8.75, 6.45, 45.0], [-1.84, 12.0, 45.07], [-3.81, 11.31, 42.7], [-4.83, 14.2, 42.67], [-8.75, 6.47, 40.67], [-1.86, 12.04, 40.67], [-3.83, 11.34, 38.55], [-4.81, 14.13, 38.55], [-8.75, 6.47, 36.44], [-1.86, 12.04, 36.44], [-3.83, 11.34, 34.33], [-4.81, 14.13, 34.33], [-8.75, 6.47, 32.21], [-1.86, 12.04, 32.21], [-3.78, 11.29, 30.14], [-4.84, 14.17, 30.18], [-8.68, 6.42, 28.07], [-1.83, 12.06, 28.06], [-3.73, 12.09, 25.23], [-4.95, 14.28, 26.05], [0.07, 0.33, 46.93], [-0.82, 2.85, 46.86], [1.11, 3.66, 45.0], [-9.72, 9.22, 45.07], [-11.7, 8.52, 42.7], [-0.89, 3.05, 42.67], [1.1, 3.68, 40.67], [-9.74, 9.25, 40.67], [-11.71, 8.56, 38.55], [-0.87, 2.98, 38.55], [1.1, 3.68, 36.44], [-9.74, 9.25, 36.44], [-11.71, 8.56, 34.33], [-0.87, 2.98, 34.33], [1.1, 3.68, 32.21], [-9.74, 9.25, 32.21], [-11.7, 8.53, 30.28], [-0.89, 3.03, 30.22], [1.13, 3.79, 27.94], [-9.68, 9.26, 28.06], [-11.62, 8.5, 26.3], [-0.84, 2.65, 25.92], [-5.84, 4.51, 46.93], [-6.73, 7.03, 46.86], [-4.8, 7.84, 45.0], [-3.81, 5.04, 45.07], [-5.78, 4.34, 42.7], [-6.8, 7.23, 42.67], [-4.81, 7.86, 40.67], [-3.83, 5.07, 40.67], [-5.8, 4.38, 38.55], [-6.78, 7.16, 38.55], [-4.81, 7.86, 36.44], [-3.83, 5.07, 36.44], [-5.8, 4.38, 34.33], [-6.78, 7.16, 34.33], [-4.81, 7.86, 32.21], [-3.83, 5.07, 32.21], [-5.78, 4.37, 30.13], [-6.75, 7.19, 30.13], [-4.63, 7.87, 27.64], [-3.87, 5.05, 28.02], [-5.81, 4.35, 26.23], [-6.87, 7.12, 25.89], [-7.81, 10.08, 46.93], [-8.7, 12.6, 46.86], [-6.78, 13.42, 45.0], [-5.78, 10.61, 45.07], [-7.76, 9.91, 42.7], [3.05, 4.44, 42.67], [-6.78, 13.43, 40.67], [-5.8, 10.65, 40.67], [-7.77, 9.95, 38.55], [-8.75, 12.74, 38.55], [-6.78, 13.43, 36.44], [-5.8, 10.65, 36.44], [-7.77, 9.95, 34.33], [-8.75, 12.74, 34.33], [-6.78, 13.43, 32.21], [-5.8, 10.65, 32.21], [-7.66, 9.93, 30.14], [3.02, 4.37, 30.13], [-6.86, 13.3, 27.94], [-5.88, 10.55, 27.78], [-7.78, 9.66, 26.09], [2.96, 4.53, 26.02], [-1.9, 5.9, 46.93], [-2.79, 8.42, 46.86], [-0.86, 9.24, 45.0], [0.13, 6.43, 45.07], [-1.84, 5.73, 42.7], [-2.86, 8.62, 42.67], [-0.87, 9.25, 40.67], [0.11, 6.47, 40.67], [-1.86, 5.77, 38.55], [-2.84, 8.56, 38.55], [-0.87, 9.25, 36.44], [0.11, 6.47, 36.44], [-1.86, 5.77, 34.33], [-2.84, 8.56, 34.33], [-0.87, 9.25, 32.21], [0.11, 6.47, 32.21], [-1.89, 5.77, 30.13], [-2.86, 8.59, 30.09], [-0.99, 9.24, 27.67], [0.2, 6.55, 27.85], [-2.12, 4.72, 25.1], [-2.79, 8.65, 25.58]], "largest_force_eV_per_A": 0.016}, "notes_on_the_results": {"warnings": ["Spin–orbit coupling may close or invert PbS's gap, so its edges may be out by a few tenths of an eV.", "The joined cell has rearranged, moving an atom of Pb in PbS by 1.3 Å, and another search could end elsewhere.", "The crystals have begun to react or mix, and the values include that. These atoms have lost at least half of their shortest bonds to their own crystal, and are bonded to the other: 1 Pb of PbS (from S to O).", "The comparison with measurements had no search of the whole zone, and took every spin–orbit shift from r²SCAN, so it doesn't test how the edges of PbS are found here."], "why_null": "Values of lattice_lengths_A and fit that aren't known to be sound are left out."}, "run_times": ["structure search with the learned potential PET-MAD and D3 (332 atoms): 840 s on 16 vCPUs (Intel Xeon).", "r²SCAN+rVV10 potentials and edges of a bulk crystal in our DFT code (40 atoms): 13 s on 16 vCPUs (AMD EPYC).", "HSE06 band edges of a bulk crystal in our DFT code (40 atoms): 102 s on 60 vCPUs (AMD EPYC).", "r²SCAN+rVV10 potentials and edges of a bulk crystal in our DFT code (2 atoms): 5 s on 16 vCPUs (AMD EPYC).", "HSE06 band edges of a bulk crystal in our DFT code (2 atoms): 8 s on 16 vCPUs (AMD EPYC).", "r²SCAN+rVV10 relaxation of a slab in our DFT code, 2 runs (332 atoms): 3,932 to 9,397 s each on 60 vCPUs (AMD EPYC, Intel Xeon).", "r²SCAN+rVV10 single point of a slab in our DFT code, 2 runs (332 atoms): 1,610 to 2,699 s each on 60 vCPUs (Intel Xeon).", "r²SCAN+rVV10 relaxation of a slab in our DFT code, 2 runs (200 atoms): 1,384 to 3,094 s each on 16 vCPUs (AMD EPYC, Intel Xeon).", "r²SCAN+rVV10 single point of a slab in our DFT code, 2 runs (200 atoms): 634 to 709 s each on 16 vCPUs (AMD EPYC, Intel Xeon).", "r²SCAN+rVV10 relaxation of a slab in our DFT code (132 atoms): 262 s on 16 vCPUs (Intel Xeon).", "r²SCAN+rVV10 single point of a slab in our DFT code (132 atoms): 90 s on 16 vCPUs (Intel Xeon).", "HSE06 band edges of Lu₂O₃, at listed points and over the zone, in our DFT code (40 atoms): 25 s on 16 vCPUs (AMD EPYC).", "HSE06 band edges of PbS, at listed points and over the zone, in our DFT code (2 atoms): 9 s on 16 vCPUs (AMD EPYC).", "HSE06 band edges of PbS over the zone, without and with spin–orbit coupling, each started from r²SCAN, in our DFT code (2 atoms): 54 s on 16 vCPUs (Intel Xeon)."]}